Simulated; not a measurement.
{"formula": "La2Te4SO14", "space_group": "P-1", "property": "Bader charges", "method": {"name": "r²SCAN, with Bader's analysis of the density", "program": "our DFT code", "known_error": "In our tests on over 100 crystals, our DFT code's and VASP's mean charges of an element differed by 0.01 e in the median, and by about 0.3 e at most, in perchlorates, where our DFT code's match a calculation with all the electrons."}, "notes": ["Sites are numbered by element in the order of the structure's list, and are given only where an element's atoms differ by 0.05 e or more.", "A Bader charge is not an oxidation state: in a salt it's usually smaller, and in an alloy it also counts how the atoms share the space.", "Our own script averages the atoms' charges, and gives any maximum of the density on a bond between two like atoms of a non-metal or metalloid to those atoms.", "The values leave out spin–orbit coupling.", "The remaining notes are on the crystal's structure and ground state.", "The gap in r²SCAN is typically 20 to 30% too narrow, by our tests."], "structure": {"cell": {"a": 7.059, "b": 9.604, "c": 10.232, "alpha": 89.78, "beta": 72.3, "gamma": 86.13}, "sites": [["La", "2i", 0.1376, 0.205, 0.4166], ["La", "2i", 0.2804, 0.9616, 0.7168], ["Te", "2i", 0.1324, 0.2468, 0.0397], ["Te", "2i", 0.2465, 0.8869, 0.2171], ["Te", "2i", 0.4273, 0.6443, 0.8706], ["Te", "2i", 0.4481, 0.6944, 0.4503], ["S", "2i", 0.0286, 0.4554, 0.7271], ["O", "2i", 0.0079, 0.9147, 0.3625], ["O", "2i", 0.0811, 0.6408, 0.1698], ["O", "2i", 0.0806, 0.1219, 0.1872], ["O", "2i", 0.0828, 0.3949, 0.5861], ["O", "2i", 0.1017, 0.4139, 0.2686], ["O", "2i", 0.2005, 0.1139, 0.9017], ["O", "2i", 0.2138, 0.7844, 0.5624], ["O", "2i", 0.2156, 0.7806, 0.9088], ["O", "2i", 0.2143, 0.4891, 0.7552], ["O", "2i", 0.3804, 0.726, 0.2835], ["O", "2i", 0.378, 0.0117, 0.2928], ["O", "2i", 0.3973, 0.1553, 0.5499], ["O", "2i", 0.4211, 0.2467, 0.0445], ["O", "2i", 0.4705, 0.2961, 0.3097]], "relaxed_in": "r²SCAN", "starting_structure": "a guess, made by putting other elements into another crystal's structure, and relaxing or resizing it with learned potentials"}, "values": {"mean_charges_e": {"La": 2.29, "Te": 2.41, "S": 4.07, "O": -1.31}, "charges_of_unlike_sites_e": {"Te1": 2.43, "Te2": 2.44, "Te3": 2.37, "Te4": 2.4, "O1": -1.27, "O2": -1.42, "O3": -1.26, "O4": -1.44, "O5": -1.44, "O6": -1.25, "O7": -1.28, "O8": -1.23, "O9": -1.44, "O10": -1.22, "O11": -1.28, "O12": -1.27, "O13": -1.24, "O14": -1.26}, "mean_basin_volumes_Å3": {"La": 17.8, "Te": 19.3, "S": 3.5, "O": 15.2}}, "ground_state": {"method": "r²SCAN", "program": "our DFT code", "energy_above_hull_meV_per_atom": 0, "magnetic_order": "none"}, "run_times": {"this_property": ["Our DFT code, r²SCAN single point with Bader charges (42 atoms, 60 k-points): 44 s on 16 vCPUs (AMD EPYC)."]}}